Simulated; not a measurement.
{"series": "Ordered monolayers: R–NH₂ → RNH₂*; bare Mo(110); 3.58 molecules per nm²", "what_changes": "the tail", "about": "These values are gathered from the members' own records, and the series may have further members that aren't given here. A pair of members is compared in the methods that have both. The methods disagree on it if two put it in opposite orders, each by more than any stated margin, and it's otherwise too close to tell if one is within that margin. Signs are counted likewise. A percentage is null where the mean size is within the margin. Agreement between methods doesn't show that they're right.", "quantities": [{"quantity": "the energy of the equation, per molecule, in eV", "methods_and_checks": ["Plane-wave PAW DFT in VASP 6.6.1, at 0 K with no vibrations. rev-vdW-DF2 relaxed the structures, and r²SCAN+rVV10, optB88-vdW and BEEF-vdW are single points on those. These calculations missed our marks against measured monolayers, as their changes of work function are off by 69 to 87%, mostly too negative, and their energies are unchecked. A second, harder search of 55 random layers found a packing over 0.1 eV lower for 3 of them, by up to 0.3 eV (16%). It moved their changes of work function, which depend strongly on the packing, by about 0.14 eV (12%) on average, and by up to 1.6 eV."], "members": [{"member": "R = butyl", "rev-vdW-DF2": -1.39, "r²SCAN+rVV10": -1.47, "optB88-vdW": -1.51, "BEEF-vdW": -0.99}, {"member": "R = phenyl", "note": "A ring has leant over, and binds the metal through its own carbons, so its values are unlike an upright layer's, which in BEEF-vdW is often the lower.", "rev-vdW-DF2": -1.8, "r²SCAN+rVV10": -1.96, "optB88-vdW": -1.73, "BEEF-vdW": -0.97}, {"member": "R = octyl", "rev-vdW-DF2": -1.74, "r²SCAN+rVV10": -1.83, "optB88-vdW": -2.0, "BEEF-vdW": -1.26}, {"member": "R = 1H,1H,2H,2H-perfluorodecyl", "rev-vdW-DF2": -1.74, "r²SCAN+rVV10": -2.02, "optB88-vdW": -2.23, "BEEF-vdW": -1.61}, {"member": "R = dodecyl", "rev-vdW-DF2": -2.08, "r²SCAN+rVV10": -2.17, "optB88-vdW": -2.47, "BEEF-vdW": -1.58}, {"member": "R = octadecyl", "rev-vdW-DF2": -2.64, "r²SCAN+rVV10": -2.75, "optB88-vdW": -3.26, "BEEF-vdW": -1.97}], "agreement": {"margin": 0.1, "all methods": {"on_each_member's_sign": {"agree": 6, "disagree": 0}, "on_each_pair's_order": {"agree": 10, "disagree": 1, "too_close_to_tell": 4}}, "r²SCAN+rVV10 against rev-vdW-DF2": {"on_each_member's_sign": {"agree": 6, "disagree": 0}, "on_each_pair's_order": {"agree": 12, "disagree": 0, "too_close_to_tell": 3}, "mean_difference": -0.135, "mean_absolute_difference_as_percent_of_the_mean_size": 7.1, "mean_absolute_difference_in_changes_between_members_as_percent_of_their_mean_size": 16.8}, "optB88-vdW against rev-vdW-DF2": {"on_each_member's_sign": {"agree": 6, "disagree": 0}, "on_each_pair's_order": {"agree": 12, "disagree": 0, "too_close_to_tell": 3}, "mean_difference": -0.302, "mean_absolute_difference_as_percent_of_the_mean_size": 17.1, "mean_absolute_difference_in_changes_between_members_as_percent_of_their_mean_size": 64.0}, "BEEF-vdW against rev-vdW-DF2": {"on_each_member's_sign": {"agree": 6, "disagree": 0}, "on_each_pair's_order": {"agree": 10, "disagree": 0, "too_close_to_tell": 5}, "mean_difference": 0.502, "mean_absolute_difference_as_percent_of_the_mean_size": 26.4, "mean_absolute_difference_in_changes_between_members_as_percent_of_their_mean_size": 59.1}}}, {"quantity": "the change of work function, in eV", "methods_and_checks": ["Plane-wave PAW DFT in VASP 6.6.1, at 0 K with no vibrations. rev-vdW-DF2 relaxed the structures, and r²SCAN+rVV10, optB88-vdW and BEEF-vdW are single points on those. These calculations missed our marks against measured monolayers, as their changes of work function are off by 69 to 87%, mostly too negative, and their energies are unchecked. A second, harder search of 55 random layers found a packing over 0.1 eV lower for 3 of them, by up to 0.3 eV (16%). It moved their changes of work function, which depend strongly on the packing, by about 0.14 eV (12%) on average, and by up to 1.6 eV."], "members": [{"member": "R = butyl", "rev-vdW-DF2": -2.36, "r²SCAN+rVV10": -2.48, "optB88-vdW": -2.36, "BEEF-vdW": -2.3}, {"member": "R = phenyl", "note": "A ring has leant over, and binds the metal through its own carbons, so its values are unlike an upright layer's, which in BEEF-vdW is often the lower.", "rev-vdW-DF2": -2.15, "r²SCAN+rVV10": -2.28, "optB88-vdW": -2.14, "BEEF-vdW": -2.03}, {"member": "R = octyl", "rev-vdW-DF2": -2.25, "r²SCAN+rVV10": -2.36, "optB88-vdW": -2.26, "BEEF-vdW": -2.2}, {"member": "R = 1H,1H,2H,2H-perfluorodecyl", "rev-vdW-DF2": -1.17, "r²SCAN+rVV10": -1.26, "optB88-vdW": -1.16, "BEEF-vdW": -1.05}, {"member": "R = dodecyl", "rev-vdW-DF2": -2.32, "r²SCAN+rVV10": -2.43, "optB88-vdW": -2.33, "BEEF-vdW": -2.28}, {"member": "R = octadecyl", "rev-vdW-DF2": -2.24, "r²SCAN+rVV10": -2.34, "optB88-vdW": -2.24, "BEEF-vdW": -2.19}], "agreement": {"margin": 0.3, "all methods": {"on_each_member's_sign": {"agree": 6, "disagree": 0}, "on_each_pair's_order": {"agree": 5, "disagree": 0, "too_close_to_tell": 10}}, "r²SCAN+rVV10 against rev-vdW-DF2": {"on_each_member's_sign": {"agree": 6, "disagree": 0}, "on_each_pair's_order": {"agree": 5, "disagree": 0, "too_close_to_tell": 10}, "mean_difference": -0.11, "mean_absolute_difference_as_percent_of_the_mean_size": 5.3, "mean_absolute_difference_in_changes_between_members_as_percent_of_their_mean_size": 4.0}, "optB88-vdW against rev-vdW-DF2": {"on_each_member's_sign": {"agree": 6, "disagree": 0}, "on_each_pair's_order": {"agree": 5, "disagree": 0, "too_close_to_tell": 10}, "mean_difference": 0.0, "mean_absolute_difference_as_percent_of_the_mean_size": 0.3, "mean_absolute_difference_in_changes_between_members_as_percent_of_their_mean_size": 2.5}, "BEEF-vdW against rev-vdW-DF2": {"on_each_member's_sign": {"agree": 6, "disagree": 0}, "on_each_pair's_order": {"agree": 5, "disagree": 0, "too_close_to_tell": 10}, "mean_difference": 0.0733, "mean_absolute_difference_as_percent_of_the_mean_size": 3.5, "mean_absolute_difference_in_changes_between_members_as_percent_of_their_mean_size": 9.6}}}]}